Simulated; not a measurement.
{"series": "Adsorption of compounds of Al on zinc-blende ZnS(110), with one H₂S for each top Zn, a third of them split into SH and H", "what_changes": "the ligands", "about": "These values are gathered from the members' own records, and the series may have further members that aren't given here. A pair of members is compared in the methods that have both. The methods disagree on it if two put it in opposite orders, each by more than any stated margin, and it's otherwise too close to tell if one is within that margin. Signs are counted likewise. A percentage is null where the mean size is within the margin. Agreement between methods doesn't show that they're right.", "quantities": [{"quantity": "adsorption energy, in eV", "methods_and_checks": ["Plane-wave PAW DFT, with one adsorbate in a periodic slab's cell. A learned potential proposed the poses, r²SCAN+rVV10 relaxed the best, and the other functionals took its lowest structure, which they relaxed again on metals and left as it was elsewhere, so another form may be lower in them. Each value is for the lowest structure found in which the adsorbate stays whole, counted from the clean slab and the free adsorbate, and is negative for binding. A member that reacted in every start, or in effect in its lowest structure, is missing. Reactions weren't searched for and no barrier was calculated, so a member with no remark on a lower product may be only metastable too. Members can also differ in their cell, as each one's coverage shows, and unlike surfaces in their slab's thickness and in how fully they're ended."], "members": [{"member": "AlCl3", "note": "0.8 per nm²; Al bonded to the surface's S at 2.33 Å, hydrogen-bonded; counted from another form of the clean slab, 0.08 eV below its first in r²SCAN+rVV10; counted from the monomer, though its vapour can be largely dimers; its class is unchecked against measurements", "r²SCAN+rVV10": -1.61, "rev-vdW-DF2": -1.47, "RPBE-D3": -1.43, "HSE06-D3": -1.78, "ωB97M-V": -1.68}, {"member": "AlMe2Cl", "note": "0.8 per nm²; Al bonded to the surface's S at 2.40 Å, hydrogen-bonded; counted from another form of the clean slab, 0.06 eV below its first in r²SCAN+rVV10; counted from the monomer, though its vapour can be largely dimers; its class is unchecked against measurements", "r²SCAN+rVV10": -1.31, "rev-vdW-DF2": -1.19, "RPBE-D3": -1.15, "HSE06-D3": -1.44, "ωB97M-V": -1.34}, {"member": "AlMe3", "note": "0.8 per nm²; Al bonded to the surface's S at 2.48 Å; counted from another form of the clean slab, 0.08 eV below its first in r²SCAN+rVV10; counted from the monomer, though its vapour can be largely dimers; its class is unchecked against measurements", "r²SCAN+rVV10": -0.96, "rev-vdW-DF2": -0.85, "RPBE-D3": -0.84, "HSE06-D3": -1.06, "ωB97M-V": -1.01}], "agreement": {"margin": 0.05, "all methods": {"on_each_member's_sign": {"agree": 3, "disagree": 0}, "on_each_pair's_order": {"agree": 3, "disagree": 0}}, "rev-vdW-DF2 against r²SCAN+rVV10": {"on_each_member's_sign": {"agree": 3, "disagree": 0}, "on_each_pair's_order": {"agree": 3, "disagree": 0}, "mean_difference": 0.123, "mean_absolute_difference_as_percent_of_the_mean_size": 9.5, "mean_absolute_difference_in_changes_between_members_as_percent_of_their_mean_size": 4.6}, "RPBE-D3 against r²SCAN+rVV10": {"on_each_member's_sign": {"agree": 3, "disagree": 0}, "on_each_pair's_order": {"agree": 3, "disagree": 0}, "mean_difference": 0.153, "mean_absolute_difference_as_percent_of_the_mean_size": 11.9, "mean_absolute_difference_in_changes_between_members_as_percent_of_their_mean_size": 9.2}, "HSE06-D3 against r²SCAN+rVV10": {"on_each_member's_sign": {"agree": 3, "disagree": 0}, "on_each_pair's_order": {"agree": 3, "disagree": 0}, "mean_difference": -0.133, "mean_absolute_difference_as_percent_of_the_mean_size": 10.3, "mean_absolute_difference_in_changes_between_members_as_percent_of_their_mean_size": 10.8}, "ωB97M-V against r²SCAN+rVV10": {"on_each_member's_sign": {"agree": 3, "disagree": 0}, "on_each_pair's_order": {"agree": 3, "disagree": 0}, "mean_difference": -0.05, "mean_absolute_difference_as_percent_of_the_mean_size": 3.9, "mean_absolute_difference_in_changes_between_members_as_percent_of_their_mean_size": 6.2}}}]}